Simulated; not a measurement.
{"property": "segregation of a dopant, solute or vacancy to a planar fault", "host": "SiC", "host_structure": "6H", "fault": "single Shockley stacking fault (4,2) on (0 0 0 1)", "guest": "B on a site of C, at a charge of −1", "series": ["Guests on sites of C at the single Shockley stacking fault (4,2) on (0 0 0 1) in 6H-SiC"], "definition": "A segregation energy is that of the cell with the guest at a site, less that with it at the reference, 13.5 Å from the fault's middle. A negative one means that the fault binds the guest. The fault's numbers are Zhdanov's, counted towards the Si face. The cell has a uniform background of opposite charge, and no free carriers. The record is for this charge alone, which needn't be the stable one. The fault is polar: in r²SCAN an electron's potential energy steps by +0 eV across it, as the height rises towards the cation face. So a negative guest lies 0.000 eV higher anywhere above the fault, until free carriers screen the step. Its energies are shifted to count from the crystal on the other side, with the repeated cell's own field taken out. Every method takes r²SCAN's step, so they agree more than they otherwise would. The perfect crystal has three unlike sites, of which two were tried far from the fault, and the reference is the lower, which is cubic. Far from the fault the hexagonal one lies 0.094 eV higher in r²SCAN, and that much of such a site's energy isn't the fault's doing.", "method": "r²SCAN, with plane waves and PAW, in a fixed periodic cell of 288 sites, in which the faults lie 30 Å apart and the guest 10.7 Å from its images. The learned potential PET-MAD, which knows no charge, relaxed 24 starts, with the guest or its neighbours pushed off each site. r²SCAN relaxed every atom, from each ideal site, shaken and without symmetry. The plane waves faded out smoothly about a cutoff of 390 eV, with Gaussian smearing of 0.01 eV, and energies are taken to zero width. The k-mesh was 2×2×1, shifted off Γ. The DFT code's search for lower electronic states ran on each final structure, and included magnetic ones. HSE06 and PBEsol repeated the main sites as single points on r²SCAN's structures, at 390 and 390 eV. The structures were scaled by 1.000 for PBEsol, which brings the pure host to that functional's own volume. There is no spin–orbit coupling, and no vibration or temperature. Neighbours are listed out to 2.30 Å, or to 1.22 times the nearest one's distance if that is more.", "known_errors": "No segregation energy has been checked against a measurement. Wider or longer cells moved ten guests' energies by 0.003 eV (3%) on average, and at most by 0.019. A search with about three times the starts, and harder shakes, changed one of 32 cases drawn at random by over 0.01 eV: an interstitial H, by 0.08. None of those guests had a lone pair.", "segregation_energy_on_the_site_nearest_the_fault's_middle_eV": {"r2SCAN": -0.041, "HSE06": -0.043, "PBEsol": -0.039}, "agreement": "The methods agree on the sign. They span 0.004, or 10% of their mean size.", "sites": [{"height_ang": 0.94, "segregation_energy_eV": {"r2SCAN": -0.041, "HSE06": -0.043, "PBEsol": -0.039}, "r2SCAN": {"without_the_guest": {"stacking": "cubic", "neighbours_ang": "4 Si at 1.886", "bader_charge_e": -2.89}, "neighbours_ang": "4 Si at 1.908", "move_off_the_site_ang": 0.0, "bader_charge_e": -2.93, "gap_on_a_mesh_that_misses_the_band_edges_eV": 2.07}}, {"height_ang": -1.58, "segregation_energy_eV": {"r2SCAN": 0.033, "HSE06": 0.03, "PBEsol": 0.035}, "r2SCAN": {"without_the_guest": {"stacking": "cubic", "neighbours_ang": "4 Si at 1.886", "bader_charge_e": -2.89}, "neighbours_ang": "3 Si at 1.905, 1 Si at 1.910", "move_off_the_site_ang": 0.0, "bader_charge_e": -2.93, "gap_on_a_mesh_that_misses_the_band_edges_eV": 2.06}}, {"height_ang": 3.46, "segregation_energy_eV": {"r2SCAN": 0.052}, "r2SCAN": {"without_the_guest": {"stacking": "hexagonal", "neighbours_ang": "3 Si at 1.884, 1 Si at 1.894", "bader_charge_e": -2.89}, "neighbours_ang": "3 Si at 1.904, 1 Si at 1.919", "move_off_the_site_ang": 0.0, "bader_charge_e": -2.92, "gap_on_a_mesh_that_misses_the_band_edges_eV": 2.0}}, {"height_ang": -4.09, "segregation_energy_eV": {"r2SCAN": 0.071}, "r2SCAN": {"without_the_guest": {"stacking": "cubic", "neighbours_ang": "4 Si at 1.886", "bader_charge_e": -2.89}, "neighbours_ang": "4 Si at 1.906", "move_off_the_site_ang": 0.0, "bader_charge_e": -2.93, "gap_on_a_mesh_that_misses_the_band_edges_eV": 2.03}}, {"height_ang": 13.53, "role": "the reference", "stands_at_eV": 0.0, "r2SCAN": {"without_the_guest": {"stacking": "cubic", "neighbours_ang": "4 Si at 1.886", "bader_charge_e": -2.89}, "neighbours_ang": "4 Si at 1.908", "move_off_the_site_ang": 0.0, "bader_charge_e": -2.93, "gap_on_a_mesh_that_misses_the_band_edges_eV": 1.82}}, {"height_ang": -14.16, "segregation_energy_eV": {"r2SCAN": 0.094}, "r2SCAN": {"without_the_guest": {"stacking": "hexagonal", "neighbours_ang": "3 Si at 1.884, 1 Si at 1.894", "bader_charge_e": -2.89}, "neighbours_ang": "3 Si at 1.904, 1 Si at 1.920", "move_off_the_site_ang": 0.01, "bader_charge_e": -2.92, "gap_on_a_mesh_that_misses_the_band_edges_eV": 1.8}}], "clean_fault_r2SCAN": {"energy_mJ_per_m2": 2.3, "expansion_along_the_normal_ang": 0.0, "volume_for_each_site_ang3": 10.33}, "perfect_crystal_r2SCAN": {"space_group": "P6_3mc (186)", "unstrained_cell_to_which_the_indices_refer": {"a_ang": 3.079, "b_ang": 3.079, "c_ang": 15.107, "alpha": 90.0, "beta": 90.0, "gamma": 120.0}, "bulk_modulus_at_fixed_shape_and_sites_GPa": 227, "unstrained_gap_eV": 2.4}, "structures_r2SCAN": {"about": "The atoms are those nearest the guest, in Å from it, with z along the fault's normal.", "cell_ang": [[9.236, -5.332, 0.0], [0.0, 10.664, 0.0], [-1.539, -0.889, 30.214]], "at_a_height_of_0.94_ang": ["B 0.000 0.000 0.000", "Si 1.558 0.900 0.633", "Si 0.000 -1.799 0.633", "Si -1.558 0.900 0.633", "Si 0.000 0.000 -1.910", "C 1.556 2.691 0.000", "C 3.109 0.002 0.000", "C -1.553 -2.694 0.000", "C 1.552 -2.694 0.000", "C -3.109 0.002 0.000", "C -1.556 2.691 0.000", "C -1.553 -0.896 -2.546", "C 1.553 -0.896 -2.546", "C 0.000 1.794 -2.546", "C 1.557 0.899 2.547", "C 0.000 -1.798 2.547", "C -1.557 0.899 2.547", "Si 0.000 0.000 3.123"], "at_the_reference": ["B 0.000 0.000 0.000", "Si -1.558 0.900 0.633", "Si 0.000 -1.799 0.633", "Si 1.558 0.900 0.633", "Si 0.000 0.000 -1.910", "C 1.556 2.691 -0.001", "C 3.109 0.002 -0.001", "C -1.552 -2.694 -0.001", "C 1.552 -2.694 -0.001", "C -3.109 0.002 -0.001", "C -1.557 2.691 -0.001", "C -1.553 -0.897 -2.547", "C 0.000 1.793 -2.547", "C 1.553 -0.897 -2.547", "C -1.557 0.899 2.547", "C 0.000 -1.798 2.547", "C 1.557 0.899 2.547", "Si 0.000 0.000 3.123"]}, "run_times": ["r²SCAN relaxation of the perfect crystal, in the DFT code (12 atoms): 18 s on 8 vCPUs (AMD EPYC).", "r²SCAN relaxation of a fault, with single points of it and of the perfect crystal, in the DFT code, 2 runs (24 to 36 atoms): 71 to 81 s each on 16 vCPUs (AMD EPYC, Intel Xeon 6975P-C).", "a search of a guest's sites and forms on the learned potential PET-MAD (288 atoms): 215 s on 16 vCPUs (AMD EPYC).", "r²SCAN runs of the wide cell without a guest, in the DFT code, 2 runs (288 atoms): 17 to 174 s each on 16 vCPUs (AMD EPYC 9755, Intel Xeon 6975P-C).", "r²SCAN relaxation and single point of a guest at one site, in the DFT code, 6 runs (288 atoms): 197 to 461 s each on 16 vCPUs (AMD EPYC, AMD EPYC 9755, Intel Xeon).", "HSE06 single points on r²SCAN's structures, in the DFT code (288 atoms): 42 s on one H100.", "PBEsol search for the perfect crystal's volume, in the DFT code (12 atoms): 4 s on 8 vCPUs (AMD EPYC).", "PBEsol single points on r²SCAN's structures, in the DFT code, 3 runs (288 atoms): 136 to 182 s each on 16 vCPUs (AMD EPYC 9755)."]}